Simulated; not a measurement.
{"material": "P6₃/mmc MoSe₂(0001) on F-43m AlSb(111)B", "family": "junctions of semiconductors and insulators", "design": {"substrate": "AlSb", "film": "MoSe2", "fit": 1}, "method": "One abrupt interface between two stoichiometric slabs in vacuum, at 0 K, with the film strained to the substrate. Each crystal was relaxed beforehand in r²SCAN+rVV10 in VASP. The learned potential PET-MAD ranked its faces and endings, and with D3 chose the arrangement, and but for a ferromagnet set the film's thinning and inner displacements and each slab's far face, which DFT holds as they are. r²SCAN+rVV10 in our DFT code (PAW, 480 eV, dipole correction) relaxed up to 6 Å on each side of the interface, and the same atoms of each slab alone, for up to three pairs of endings. The values are those of the pair with the highest work of separation less what its two cuts cost in the potential. Band edges are those of the unstrained bulk crystals in HSE06, plus any spin–orbit shift from r²SCAN in VASP, lined up by the atoms' potentials in each slab's middle, and followed to the interface along any field there.", "check_against_measurements": {"summary": "The valence offsets were compared with published measurements on 103 pairs, whatever face was measured, and the conduction offsets on 40, many of them derived from measured gaps. They were 0.91 and 0.93 eV off (root mean square). Half of the valence offsets were within 0.38 eV, but 19 missed by over 1 eV, and the worst by 3.9 eV. Sorted afterwards, those with a face that is said to be made neutral by a partly filled plane, or with a warning of a field, did no better than predicting no change, and those with a gap of over 6 eV were about 1.2 eV off. The work and the dipole are unchecked. About a fifth of the library was added after this comparison: most of its magnets, ordered alloys and semimetals, every crystal of over 24 atoms, and those with Pr, Nd or a noble gas.", "properties": {"valence offset": {"bar": "missed, with a mean error in a change of 0.92 eV, against a bar of 0.35 and 1.76 for predicting no change", "least_change_taken_as_resolved": "0.95 eV"}, "conduction offset": {"bar": "missed, with a mean error in a change of 0.70 eV, against a bar of 0.35 and 1.42 for predicting no change", "least_change_taken_as_resolved": "0.95 eV"}}}, "known_limit": "Our DFT code often warns that a k-mesh, which is shifted off Γ, lacks the crystal's symmetry. For 107 bulk crystals with that warning, the HSE06 gaps were within 0.1 eV of VASP's. Its effect on the slabs is untested.", "warnings": ["Nothing tests whether the two crystals would react, or whether this interface could be grown. Other faces, endings or oxygen contents can give very different values."], "caution": "Some of these results are doubtful; see the notes after them.", "substrate": {"formula": "AlSb", "space_group": "F-43m", "lattice_lengths_A": [6.165, 6.165, 6.165], "face": "(111)B", "cells_in_the_ending": 4, "outer_planes_before_relaxing": "Sb₃, Al₄ at 0.9 Å", "hse06_gap_eV": 1.55, "spin_orbit_coupling_included": true, "bare_ionisation_energy_eV": 5.58, "bare_electron_affinity_eV": 4.03}, "film": {"formula": "MoSe2", "space_group": "P6_3/mmc", "lattice_lengths_A": [3.31, 3.31, 13.126], "face": "(0001)", "cells_in_the_ending": 1, "outer_planes_before_relaxing": "Se, Mo at 1.7 Å", "hse06_gap_eV": 1.4, "spin_orbit_coupling_included": true, "bare_ionisation_energy_eV": 5.38, "bare_electron_affinity_eV": 3.98}, "fit": "7 cells of MoSe₂(0001) on 4 of AlSb(111)B, with [1-540] along [10-1], in 65.8 Å² and 140 atoms; the film is strained by −0.4% and −0.4% in the plane and +0.5% along its normal", "values": {"valence_offset_eV": 0.08, "conduction_offset_eV": -0.07, "work_of_separation_J_per_m2": 0.26, "shortest_distance_across_A": 3.71, "interface_dipole_eV": -0.13, "alignment": "between types I and II, as the two conduction edges are nearly level"}, "standard_errors": {}, "definitions": {"valence_offset_eV": "The film's valence edge less the substrate's.", "conduction_offset_eV": "The film's conduction edge less the substrate's.", "work_of_separation_J_per_m2": "The energy to part the interface into two relaxed slabs, with the film still strained.", "shortest_distance_across_A": "The shortest distance between an atom of the substrate and one of the film.", "interface_dipole_eV": "How far joining raises the film's levels against the substrate's, from where a common vacuum level puts them."}, "search": ["the learned potential PET-MAD, with D3's dispersion, relaxed 32 placings, and has a work of separation of 0.27 J/m² for this one", "AlSb(111)B is made neutral by a partly filled outer plane, and ends, before relaxing and in 4 cells of its face, in Sb₃, Al₄ at 0.9 Å", "MoSe₂ ends, before relaxing and in one cell of its face, in Se, Mo at 1.7 Å"], "other_endings": [], "bonding": "shortest distance across 3.71 Å (Se–Sb, the film's atom first); contacts within 1.17 times their covalent radii and 0.7 Å of both atoms' shortest: none", "structure": {"cell_A": [[8.719, 0.0, 0.0], [4.359, 7.551, 0.0], [0.0, 0.0, 64.0]], "symbols": "Sb Al Al Al Al Sb Sb Sb Sb Al Al Al Al Sb Sb Sb Sb Al Al Al Al Sb Sb Sb Sb Al Al Al Al Sb Sb Sb Sb Al Al Al Al Sb Sb Sb Sb Al Al Al Al Sb Sb Sb Sb Al Al Al Al Sb Sb Sb Se Mo Se Se Mo Se Se Mo Se Se Mo Se Se Mo Se Se Mo Se Se Mo Se Se Mo Se Se Mo Se Se Mo Se Se Mo Se Se Mo Se Se Mo Se Se Mo Se Se Mo Se Se Mo Se Se Mo Se Se Mo Se Se Mo Se Se Mo Se Se Mo Se Se Mo Se Se Mo Se Se Mo Se Se Mo Se Se Mo Se Se Mo Se Se Mo Se", "substrate_atoms": 56, "positions_from_the_learned_potential_A": [[10.89, 6.29, 6.57], [12.84, 7.41, 8.26], [10.91, 4.04, 8.27], [8.96, 7.42, 8.27], [6.55, 3.78, 9.2], [2.18, 1.25, 8.79], [4.34, 5.05, 9.49], [6.55, 1.23, 9.49], [8.76, 5.05, 9.49], [2.18, 1.26, 11.76], [4.37, 5.03, 12.13], [6.54, 1.27, 12.13], [8.71, 5.03, 12.13], [4.36, 2.52, 12.91], [6.54, 6.29, 12.91], [8.72, 2.52, 12.91], [10.9, 6.29, 12.91], [4.36, 2.52, 15.58], [6.54, 6.29, 15.58], [8.72, 2.52, 15.58], [10.9, 6.29, 15.58], [6.54, 3.78, 16.47], [8.72, 7.55, 16.47], [10.9, 3.78, 16.47], [0.0, 0.0, 16.47], [6.54, 3.78, 19.14], [8.72, 7.55, 19.14], [10.9, 3.78, 19.14], [0.0, 0.0, 19.14], [8.72, 5.03, 20.03], [6.54, 1.26, 20.03], [4.36, 5.03, 20.03], [2.18, 1.26, 20.03], [8.72, 5.03, 22.7], [6.54, 1.26, 22.7], [4.36, 5.03, 22.7], [2.18, 1.26, 22.7], [10.9, 6.29, 23.59], [8.72, 2.52, 23.59], [6.54, 6.29, 23.59], [4.36, 2.52, 23.59], [10.9, 6.29, 26.24], [8.7, 2.52, 26.27], [6.53, 6.28, 26.27], [4.36, 2.52, 26.27], [8.72, 0.0, 27.15], [10.89, 3.77, 27.15], [4.35, 0.0, 27.15], [6.53, 3.78, 27.15], [12.44, 7.2, 29.71], [10.88, 4.5, 29.71], [9.33, 7.2, 29.71], [6.53, 3.79, 29.81], [4.4, 5.01, 30.97], [6.52, 1.34, 30.97], [8.65, 5.01, 30.97], [7.15, 2.01, 57.43], [7.77, 0.22, 55.77], [7.14, 2.01, 54.11], [7.77, 0.22, 50.82], [7.14, 2.01, 49.16], [7.76, 0.22, 47.49], [7.13, 2.01, 44.23], [7.75, 0.21, 42.57], [7.13, 2.01, 40.9], [7.76, 0.21, 37.63], [7.13, 2.0, 35.97], [7.77, 0.2, 34.32], [10.88, 6.33, 57.43], [2.78, 4.53, 55.77], [10.88, 6.33, 54.11], [2.78, 4.53, 50.82], [10.88, 6.33, 49.16], [2.78, 4.53, 47.49], [10.87, 6.33, 44.23], [2.77, 4.53, 42.57], [10.87, 6.33, 40.9], [2.77, 4.53, 37.63], [10.87, 6.32, 35.97], [2.77, 4.52, 34.32], [4.03, 0.94, 57.43], [9.01, 6.69, 55.77], [4.03, 0.93, 54.11], [9.01, 6.69, 50.82], [4.03, 0.94, 49.16], [9.01, 6.69, 47.49], [4.02, 0.93, 44.23], [9.0, 6.69, 42.57], [4.02, 0.93, 40.9], [9.0, 6.69, 37.63], [4.02, 0.93, 35.98], [9.0, 6.69, 34.31], [7.77, 5.25, 57.43], [8.39, 3.45, 55.77], [7.77, 5.25, 54.11], [8.39, 3.45, 50.82], [7.76, 5.25, 49.16], [8.39, 3.45, 47.49], [7.75, 5.25, 44.23], [8.38, 3.45, 42.57], [7.75, 5.25, 40.9], [8.38, 3.44, 37.63], [7.76, 5.24, 35.97], [8.38, 3.44, 34.32], [5.28, 7.41, 57.43], [5.9, 5.61, 55.77], [5.28, 7.41, 54.11], [5.9, 5.61, 50.82], [5.27, 7.41, 49.16], [5.9, 5.61, 47.49], [5.26, 7.41, 44.23], [5.89, 5.61, 42.57], [5.26, 7.4, 40.9], [5.89, 5.6, 37.63], [5.27, 7.4, 35.98], [5.9, 5.6, 34.32], [4.65, 4.17, 57.43], [5.28, 2.37, 55.77], [4.65, 4.17, 54.11], [5.27, 2.37, 50.82], [4.65, 4.17, 49.16], [5.27, 2.37, 47.49], [4.64, 4.17, 44.23], [5.26, 2.37, 42.57], [4.64, 4.17, 40.9], [5.26, 2.37, 37.63], [4.64, 4.17, 35.97], [5.26, 2.38, 34.32], [10.26, 3.09, 57.43], [2.16, 1.29, 55.77], [10.26, 3.09, 54.11], [2.16, 1.29, 50.82], [10.26, 3.09, 49.16], [2.16, 1.3, 47.49], [10.25, 3.09, 44.23], [2.15, 1.29, 42.57], [10.25, 3.09, 40.9], [2.15, 1.29, 37.63], [10.25, 3.08, 35.98], [2.15, 1.29, 34.31]], "relaxed_positions_A": [[10.89, 6.29, 6.57], [12.84, 7.41, 8.26], [10.91, 4.04, 8.27], [8.96, 7.42, 8.27], [6.55, 3.78, 9.2], [2.18, 1.25, 8.79], [4.34, 5.05, 9.49], [6.55, 1.23, 9.49], [8.76, 5.05, 9.49], [2.18, 1.26, 11.76], [4.37, 5.03, 12.13], [6.54, 1.27, 12.13], [8.71, 5.03, 12.13], [4.36, 2.52, 12.91], [6.54, 6.29, 12.91], [8.72, 2.52, 12.91], [10.9, 6.29, 12.91], [4.36, 2.52, 15.58], [6.54, 6.29, 15.58], [8.72, 2.52, 15.58], [10.9, 6.29, 15.58], [6.54, 3.78, 16.47], [8.72, 7.55, 16.47], [10.9, 3.78, 16.47], [0.0, 0.0, 16.47], [6.54, 3.78, 19.14], [8.72, 7.55, 19.14], [10.9, 3.78, 19.14], [0.0, 0.0, 19.14], [8.72, 5.03, 20.03], [6.54, 1.26, 20.03], [4.36, 5.03, 20.03], [2.18, 1.26, 20.03], [8.72, 5.03, 22.7], [6.54, 1.26, 22.7], [4.36, 5.03, 22.7], [2.18, 1.26, 22.7], [10.9, 6.29, 23.59], [8.72, 2.52, 23.59], [6.54, 6.29, 23.59], [4.36, 2.52, 23.59], [10.9, 6.3, 26.27], [8.7, 2.53, 26.26], [6.54, 6.28, 26.26], [4.37, 2.53, 26.26], [8.75, 0.02, 27.16], [10.9, 3.75, 27.16], [4.33, 0.02, 27.15], [6.54, 3.78, 27.12], [12.44, 7.2, 29.71], [10.89, 4.5, 29.71], [9.33, 7.2, 29.71], [6.53, 3.78, 29.77], [4.43, 5.01, 30.95], [6.53, 1.36, 30.95], [8.64, 4.99, 30.95], [7.15, 2.01, 57.37], [7.77, 0.21, 55.71], [7.15, 2.01, 54.05], [7.77, 0.21, 50.76], [7.15, 2.01, 49.1], [7.77, 0.21, 47.43], [7.14, 2.01, 44.17], [7.76, 0.21, 42.51], [7.14, 2.01, 40.84], [7.76, 0.21, 37.63], [7.13, 2.0, 35.97], [7.76, 0.2, 34.31], [10.89, 6.32, 57.37], [2.79, 4.52, 55.71], [10.88, 6.32, 54.05], [2.79, 4.52, 50.76], [10.88, 6.32, 49.1], [2.79, 4.53, 47.43], [10.87, 6.32, 44.17], [2.78, 4.52, 42.51], [10.87, 6.32, 40.84], [2.77, 4.52, 37.63], [10.87, 6.32, 35.97], [2.77, 4.52, 34.31], [4.04, 0.93, 57.37], [9.02, 6.68, 55.71], [4.03, 0.93, 54.05], [9.01, 6.68, 50.76], [4.03, 0.93, 49.1], [9.01, 6.68, 47.43], [4.02, 0.93, 44.17], [9.0, 6.68, 42.51], [4.02, 0.93, 40.84], [9.0, 6.68, 37.63], [4.02, 0.93, 35.97], [9.0, 6.69, 34.31], [7.77, 5.24, 57.37], [8.39, 3.45, 55.71], [7.77, 5.24, 54.05], [8.39, 3.45, 50.76], [7.77, 5.24, 49.1], [8.39, 3.45, 47.43], [7.76, 5.24, 44.17], [8.38, 3.44, 42.51], [7.76, 5.24, 40.84], [8.38, 3.44, 37.63], [7.76, 5.24, 35.97], [8.38, 3.44, 34.31], [5.28, 7.4, 57.37], [5.9, 5.6, 55.71], [5.28, 7.4, 54.05], [5.9, 5.6, 50.76], [5.28, 7.4, 49.1], [5.9, 5.6, 47.43], [5.27, 7.4, 44.17], [5.89, 5.6, 42.51], [5.27, 7.4, 40.84], [5.89, 5.6, 37.63], [5.27, 7.4, 35.97], [5.9, 5.6, 34.31], [4.66, 4.17, 57.37], [5.28, 2.37, 55.71], [4.66, 4.16, 54.05], [5.28, 2.37, 50.76], [4.65, 4.17, 49.1], [5.28, 2.37, 47.43], [4.64, 4.16, 44.17], [5.27, 2.37, 42.51], [4.64, 4.16, 40.84], [5.26, 2.37, 37.63], [4.64, 4.17, 35.97], [5.26, 2.37, 34.3], [10.26, 3.09, 57.37], [2.16, 1.29, 55.71], [10.26, 3.09, 54.05], [2.16, 1.29, 50.76], [10.26, 3.09, 49.1], [2.16, 1.29, 47.43], [10.25, 3.08, 44.17], [2.15, 1.29, 42.51], [10.25, 3.08, 40.84], [2.15, 1.29, 37.63], [10.25, 3.08, 35.97], [2.15, 1.29, 34.3]], "largest_force_eV_per_A": 0.027}, "notes_on_the_results": {"warnings": ["Alone, the slab of AlSb has states deep in its gap, as a face that isn't fully reconstructed does. Its bare levels, the dipole and the work may therefore be far from a real surface's."]}, "run_times": ["structure search with the learned potential PET-MAD and D3 (140 atoms): 210 s on 16 vCPUs (AMD EPYC).", "r²SCAN+rVV10 potentials and edges of a bulk crystal in our DFT code, 2 runs (2 to 6 atoms): 5 to 8 s each on 16 vCPUs (AMD EPYC).", "HSE06 band edges of a bulk crystal in our DFT code, 2 runs (2 to 6 atoms): 9 to 15 s each on 16 vCPUs (AMD EPYC).", "r²SCAN+rVV10 relaxation of a slab in our DFT code, 3 runs (56 to 140 atoms): 33 to 190 s each on 16 vCPUs (AMD EPYC, Intel Xeon).", "r²SCAN+rVV10 single point of a slab in our DFT code, 3 runs (56 to 140 atoms): 50 to 322 s each on 16 vCPUs (AMD EPYC)."]}